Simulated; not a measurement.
{"series": "Selective deposition: each precursor on a layer of Hhfac [hexafluoroacetylacetone (enol)] on bare W(110)", "what_changes": "the precursor", "about": "These values are gathered from the members' own records, and the series may have further members that aren't given here. A pair of members is compared in the methods that have both. The methods disagree on it if two put it in opposite orders, each by more than any stated margin, and it's otherwise too close to tell if one is within that margin. Signs are counted likewise. A percentage is null where the mean size is within the margin. Agreement between methods doesn't show that they're right.", "quantities": [{"quantity": "the whole precursor's adsorption energy on the full layer, in eV", "methods_and_checks": ["Plane-wave PAW DFT on slabs in the DFT code. Learned potentials proposed the structures, r²SCAN+rVV10 converged them, and any other method is a single point on those. Energies have no zero-point terms. Each member has the fastest of its searched reactions, by transition-state theory at 250 °C and 10 Pa, so the sort can change along the series. A product can fall back until its by-product leaves, or until a further step uses it up, which is assumed to take a second. An H atom that splits off an arriving molecule on a metal is assumed not to return. The layer is one packing in a small periodic cell, on an ideal slab, and a missing molecule repeats in every cell. A real layer has a range of gaps, and boundaries and dirt, and can spread aside to make room. A co-reactant can also change it, as by hydrolysing a silane's remaining ligands. So these numbers don't say whether a real film grows. No barrier in a layer has been checked against a measurement. Forty cases on layers were searched again, from another seed and with twice the effort. In r²SCAN+rVV10, 76 bound states moved by 0.06 eV on average (5% of the binding), and three were lower by 0.2 to 0.9 eV. 126 reactions' tops moved by 0.15 eV (13% of their mean distance from the gas's level): 12 were lower by 0.2 to 1.3 eV, and 14 higher by 0.2 to 1.0. So the fastest rate at 250 °C moved over a hundredfold on 17 of 75 faces. Both searches share their potentials and their rules for sites, and can miss the same path. These are calculated steps on ideal slabs, and no forecast of whether or where a film grows, even where the methods agree. A rule that we built on such steps called 22 of 50 published cases of selective deposition rightly (44%), where always saying “no selectivity” gets 25."], "members": [{"member": "Hf(NMe₂)₄ [tetrakis(dimethylamido)hafnium]", "r²SCAN+rVV10": -1.08, "rev-vdW-DF2": -0.84, "optB88-vdW": -1.19}, {"member": "HfCl₄ [hafnium tetrachloride]", "r²SCAN+rVV10": -0.75, "rev-vdW-DF2": -0.48, "optB88-vdW": -0.71}, {"member": "HfCp(NMe₂)₃ [(cyclopentadienyl)tris(dimethylamido)hafnium]", "r²SCAN+rVV10": -1.06, "rev-vdW-DF2": -0.82, "optB88-vdW": -1.17}, {"member": "MoCl₅ [molybdenum pentachloride]", "r²SCAN+rVV10": -3.03, "rev-vdW-DF2": -2.39, "optB88-vdW": -2.26}]}, {"quantity": "the energy of the fastest reaction's top on the full layer, from the reactants, in eV", "methods_and_checks": ["Plane-wave PAW DFT on slabs in the DFT code. Learned potentials proposed the structures, r²SCAN+rVV10 converged them, and any other method is a single point on those. Energies have no zero-point terms. Each member has the fastest of its searched reactions, by transition-state theory at 250 °C and 10 Pa, so the sort can change along the series. A product can fall back until its by-product leaves, or until a further step uses it up, which is assumed to take a second. An H atom that splits off an arriving molecule on a metal is assumed not to return. The layer is one packing in a small periodic cell, on an ideal slab, and a missing molecule repeats in every cell. A real layer has a range of gaps, and boundaries and dirt, and can spread aside to make room. A co-reactant can also change it, as by hydrolysing a silane's remaining ligands. So these numbers don't say whether a real film grows. No barrier in a layer has been checked against a measurement. Forty cases on layers were searched again, from another seed and with twice the effort. In r²SCAN+rVV10, 76 bound states moved by 0.06 eV on average (5% of the binding), and three were lower by 0.2 to 0.9 eV. 126 reactions' tops moved by 0.15 eV (13% of their mean distance from the gas's level): 12 were lower by 0.2 to 1.3 eV, and 14 higher by 0.2 to 1.0. So the fastest rate at 250 °C moved over a hundredfold on 17 of 75 faces. Both searches share their potentials and their rules for sites, and can miss the same path. These are calculated steps on ideal slabs, and no forecast of whether or where a film grows, even where the methods agree. A rule that we built on such steps called 22 of 50 published cases of selective deposition rightly (44%), where always saying “no selectivity” gets 25."], "members": [{"member": "Hf(NMe₂)₄ [tetrakis(dimethylamido)hafnium]", "note": "Hf(NMe₂)₄ → C₈H₂₃HfN₄* + H*, by C–H scission. Its product has a HfC₈H₂₃N₄ with no bond to the face or the layer. Whether that would stay wasn't calculated. Somewhere on its path inhibitors have moved across the face, with no barrier calculated for that.", "r²SCAN+rVV10": -0.58, "rev-vdW-DF2": -0.31, "optB88-vdW": -0.66}, {"member": "HfCl₄ [hafnium tetrachloride]", "note": "HfCl₄ → HfCl₃* + Cl*.", "r²SCAN+rVV10": -1.56, "rev-vdW-DF2": -1.15, "optB88-vdW": -1.14}, {"member": "HfCp(NMe₂)₃ [(cyclopentadienyl)tris(dimethylamido)hafnium]", "note": "HfCp(NMe₂)₃ → C₁₁H₂₂HfN₃* + H*, by C–H scission. Its product has a HfC₁₁H₂₂N₃ with no bond to the face or the layer. Whether that would stay wasn't calculated.", "r²SCAN+rVV10": -0.56, "rev-vdW-DF2": -0.27, "optB88-vdW": -0.57}, {"member": "MoCl₅ [molybdenum pentachloride]", "note": "MoCl₅ → its products* (Mo–Cl parted). It's taken to have no barrier, which DFT didn't test. Its product has no bond to the surface, and may desorb."}]}, {"quantity": "the whole precursor's adsorption energy on the layer with one molecule missing, in eV", "methods_and_checks": ["Plane-wave PAW DFT on slabs in the DFT code. Learned potentials proposed the structures, r²SCAN+rVV10 converged them, and any other method is a single point on those. Energies have no zero-point terms. Each member has the fastest of its searched reactions, by transition-state theory at 250 °C and 10 Pa, so the sort can change along the series. A product can fall back until its by-product leaves, or until a further step uses it up, which is assumed to take a second. An H atom that splits off an arriving molecule on a metal is assumed not to return. The layer is one packing in a small periodic cell, on an ideal slab, and a missing molecule repeats in every cell. A real layer has a range of gaps, and boundaries and dirt, and can spread aside to make room. A co-reactant can also change it, as by hydrolysing a silane's remaining ligands. So these numbers don't say whether a real film grows. No barrier in a layer has been checked against a measurement. Forty cases on layers were searched again, from another seed and with twice the effort. In r²SCAN+rVV10, 76 bound states moved by 0.06 eV on average (5% of the binding), and three were lower by 0.2 to 0.9 eV. 126 reactions' tops moved by 0.15 eV (13% of their mean distance from the gas's level): 12 were lower by 0.2 to 1.3 eV, and 14 higher by 0.2 to 1.0. So the fastest rate at 250 °C moved over a hundredfold on 17 of 75 faces. Both searches share their potentials and their rules for sites, and can miss the same path. These are calculated steps on ideal slabs, and no forecast of whether or where a film grows, even where the methods agree. A rule that we built on such steps called 22 of 50 published cases of selective deposition rightly (44%), where always saying “no selectivity” gets 25."], "members": [{"member": "Hf(NMe₂)₄ [tetrakis(dimethylamido)hafnium]", "r²SCAN+rVV10": -1.44, "rev-vdW-DF2": -1.17, "optB88-vdW": -1.47}, {"member": "HfCl₄ [hafnium tetrachloride]", "r²SCAN+rVV10": -2.49, "rev-vdW-DF2": -2.04, "optB88-vdW": -2.05}, {"member": "HfCp(NMe₂)₃ [(cyclopentadienyl)tris(dimethylamido)hafnium]", "r²SCAN+rVV10": -2.76, "rev-vdW-DF2": -2.33, "optB88-vdW": -2.39}, {"member": "MoCl₅ [molybdenum pentachloride]", "r²SCAN+rVV10": -5.75, "rev-vdW-DF2": -5.19, "optB88-vdW": -5.07}]}, {"quantity": "the energy of the fastest reaction's top on the layer with one molecule missing, from the reactants, in eV", "methods_and_checks": ["Plane-wave PAW DFT on slabs in the DFT code. Learned potentials proposed the structures, r²SCAN+rVV10 converged them, and any other method is a single point on those. Energies have no zero-point terms. Each member has the fastest of its searched reactions, by transition-state theory at 250 °C and 10 Pa, so the sort can change along the series. A product can fall back until its by-product leaves, or until a further step uses it up, which is assumed to take a second. An H atom that splits off an arriving molecule on a metal is assumed not to return. The layer is one packing in a small periodic cell, on an ideal slab, and a missing molecule repeats in every cell. A real layer has a range of gaps, and boundaries and dirt, and can spread aside to make room. A co-reactant can also change it, as by hydrolysing a silane's remaining ligands. So these numbers don't say whether a real film grows. No barrier in a layer has been checked against a measurement. Forty cases on layers were searched again, from another seed and with twice the effort. In r²SCAN+rVV10, 76 bound states moved by 0.06 eV on average (5% of the binding), and three were lower by 0.2 to 0.9 eV. 126 reactions' tops moved by 0.15 eV (13% of their mean distance from the gas's level): 12 were lower by 0.2 to 1.3 eV, and 14 higher by 0.2 to 1.0. So the fastest rate at 250 °C moved over a hundredfold on 17 of 75 faces. Both searches share their potentials and their rules for sites, and can miss the same path. These are calculated steps on ideal slabs, and no forecast of whether or where a film grows, even where the methods agree. A rule that we built on such steps called 22 of 50 published cases of selective deposition rightly (44%), where always saying “no selectivity” gets 25."], "members": [{"member": "Hf(NMe₂)₄ [tetrakis(dimethylamido)hafnium]", "note": "Hf(NMe₂)₄ → C₈H₂₃HfN₄* + H*, by C–H scission.", "r²SCAN+rVV10": -1.12, "rev-vdW-DF2": -0.62, "optB88-vdW": -0.76}, {"member": "HfCl₄ [hafnium tetrachloride]", "note": "HfCl₄ → HfCl₃* + Cl*.", "r²SCAN+rVV10": -2.53, "rev-vdW-DF2": -2.12, "optB88-vdW": -2.11}, {"member": "HfCp(NMe₂)₃ [(cyclopentadienyl)tris(dimethylamido)hafnium]", "note": "HfCp(NMe₂)₃ → C₁₁H₂₂HfN₃* + H*, by C–H scission.", "r²SCAN+rVV10": -1.68, "rev-vdW-DF2": -1.23, "optB88-vdW": -1.23}, {"member": "MoCl₅ [molybdenum pentachloride]", "note": "MoCl₅ → its products* (Mo–Cl parted). It's taken to have no barrier, which DFT didn't test."}]}]}